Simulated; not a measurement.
{"material": "F-43m InSb(100) on P4₂/mnm ZnSb₂O₆(100)", "family": "junctions of semiconductors and insulators", "design": {"substrate": "ZnSb2O6", "film": "InSb", "fit": 1}, "method": "One abrupt interface between two stoichiometric slabs in vacuum, at 0 K, with the film strained to the substrate. Indices are on the axes of each space group's standard setting. Each crystal was relaxed beforehand in r²SCAN+rVV10 in VASP. The learned potential PET-MAD ranked its faces and endings, and with D3 chose the arrangement, and but for magnetic metals and some other magnets set the film's thinning and inner displacements and each slab's far face, which DFT holds as they are. r²SCAN+rVV10 in our DFT code (PAW, 480 eV, dipole correction) relaxed up to 6 Å on each side of the interface, and the same atoms of each slab alone, for up to three pairs of endings. The values are those of the pair with the highest work of separation less the cost of its two cuts, which is the potential's less what the bare slabs gain in DFT. Band edges are those of the unstrained bulk crystals in HSE06, plus any spin–orbit shift from r²SCAN in VASP, lined up by the atoms' potentials in each slab's middle, and followed to the interface along any field there.", "check_against_measurements": {"summary": "The valence offsets were compared with published measurements on 103 pairs, whatever face was measured, and the conduction offsets on 40, many of them derived from measured gaps. They were 0.91 and 0.93 eV off (root mean square). Half of the valence offsets were within 0.38 eV, but 19 missed by over 1 eV, and the worst by 3.9 eV. Sorted afterwards, those with a face that is said to be made neutral by a partly filled plane, or with a warning of a field, did no better than predicting no change, and those with a gap of over 6 eV were about 1.2 eV off. The work and the dipole are unchecked. About a fifth of the library was added after this comparison: most of its magnets, ordered alloys and semimetals, every crystal of over 24 atoms, and those with Pr, Nd or a noble gas.", "properties": {"valence offset": {"bar": "missed, with a mean error in a change of 0.92 eV, against a bar of 0.35 and 1.76 for predicting no change", "least_change_taken_as_resolved": "0.95 eV"}, "conduction offset": {"bar": "missed, with a mean error in a change of 0.70 eV, against a bar of 0.35 and 1.42 for predicting no change", "least_change_taken_as_resolved": "0.95 eV"}}}, "known_limit": "Our DFT code often warns that a k-mesh, which is shifted off Γ, lacks the crystal's symmetry. For 107 bulk crystals with that warning, the HSE06 gaps were within 0.1 eV of VASP's. Its effect on the slabs is untested.", "warnings": ["Nothing tests how far the two crystals would react in time, or whether this interface could be grown. Other faces, endings or oxygen contents can give very different values."], "caution": "Some of these results are doubtful; see the notes after them.", "substrate": {"formula": "ZnSb2O6", "space_group": "P4_2/mnm", "lattice_lengths_A": [4.668, 4.668, 9.299], "face": "(100)", "cells_in_the_ending": 1, "outer_planes_before_relaxing": "O₃, ZnSb₂ at 0.9 Å, O₃ at 1.8 Å, O₃ at 2.3 Å", "on_the_relaxed_bare_face": "each element's outermost atom lies at a depth of 0.0 Å for O, 0.8 Å for Zn and 1.1 Å for Sb", "hse06_gap_eV": 2.81, "r2scan_rvv10_gap_without_spin_orbit_coupling_eV": 1.65, "spin_orbit_coupling_included": true, "bare_ionisation_energy_eV": 9.42, "bare_electron_affinity_eV": 6.61}, "film": {"formula": "InSb", "space_group": "F-43m", "lattice_lengths_A": [6.528, 6.528, 6.528], "face": "(100)", "cells_in_the_ending": 2, "outer_planes_before_relaxing": "Sb, In₂ at 1.6 Å", "on_the_relaxed_bare_face": "each element's outermost atom lies at a depth of 0.0 Å for Sb and 0.8 Å for In", "note": "The lattice lengths are the unstrained crystal's, and the bare levels the strained film's.", "hse06_gap_eV": 0.09, "r2scan_rvv10_gap_without_spin_orbit_coupling_eV": 0.09, "spin_orbit_coupling_included": true, "bare_ionisation_energy_eV": 4.61, "bare_electron_affinity_eV": 4.53}, "fit": "4 cells of InSb(100) on 2 of ZnSb₂O₆(100), with [01-1] along [001], in 86.8 Å² and 200 atoms; the film is strained by +1.1% and +0.7% in the plane and −1.0% along its normal", "values": {"valence_offset_eV": 2.55, "conduction_offset_eV": -0.17, "work_of_separation_J_per_m2": 1.2, "shortest_distance_across_A": 1.94, "interface_dipole_eV": -2.25, "alignment": "straddling (type I), with the lower conduction edge in InSb and the higher valence edge in InSb"}, "standard_errors": {"work_of_separation_J_per_m2": 0.16, "valence_offset_eV": 0.42, "conduction_offset_eV": 0.42, "interface_dipole_eV": 0.34}, "definitions": {"valence_offset_eV": "The film's valence edge less the substrate's.", "conduction_offset_eV": "The film's conduction edge less the substrate's.", "work_of_separation_J_per_m2": "The energy to part the interface into two relaxed slabs, with the film still strained.", "shortest_distance_across_A": "The shortest distance between an atom of the substrate and one of the film.", "interface_dipole_eV": "How far joining raises the film's levels against the substrate's, from where a common vacuum level puts them.", "standard_errors": "Rough allowances for tied endings, a field in a slab, charge in r²SCAN's bands or a semimetal's gap on the k-mesh. They aren't statistical, and leave out the method's own error."}, "search": ["the learned potential PET-MAD, with D3's dispersion, relaxed 32 placings of 2 pairs of endings, and has a work of separation of 1.16 J/m² for this one", "ZnSb₂O₆ ends, before relaxing and in one cell of its face, in O₃, ZnSb₂ at 0.9 Å, O₃ at 1.8 Å, O₃ at 2.3 Å", "InSb(100) is made neutral by a partly filled outer plane, and ends, before relaxing and in 2 cells of its face, in Sb, In₂ at 1.6 Å"], "other_endings": ["in the same DFT with InSb ending in In, Sb₂ at 1.6 Å, which ranks 0.04 J/m² behind: valence offset +3.39 eV, conduction offset +0.67 eV, dipole −1.57 eV and work of separation 0.89 J/m², with a bare ionisation energy of 4.46 eV for InSb and Sb–O nearest across (its joined cell's furthest atom, of O, moved 1.50 Å; less sure, for charge in r²SCAN's own bands, a rearranged joined cell, a rearranged bare slab and the start of a reaction or of mixing)", "another pair of endings ties with the first, in this ranking or in the potential's alone, so its values could have come first"], "bonding": "shortest distance across 1.94 Å (Sb–O, the film's atom first); contacts within 1.17 times their covalent radii and 0.7 Å of both atoms' shortest: Sb–O 2.3 per nm² at 1.94–1.97 Å, In–O 5.8 per nm² at 2.06–2.12 Å", "structure": {"cell_A": [[0.0, 9.299, 0.0], [-9.335, 0.0, 0.0], [0.0, 0.0, 56.0]], "symbols": "O O O Zn Sb Sb O O O O O O Zn Sb Sb O O O O O O Zn Sb Sb O O O O O O Zn Sb Sb O O O O O O Zn Sb Sb O O O O O O Zn Sb Sb O O O O O O Zn Sb Sb O O O O O O Zn Sb Sb O O O O O O Zn Sb Sb O O O O O O Zn Sb Sb O O O O O O Zn Sb Sb O O O O O O Zn Sb Sb O O O O O O Zn Sb Sb O O O O O O Zn Sb Sb O O O O O O Zn Sb Sb O O O O O O Zn Sb Sb O O O Sb In In Sb Sb In In Sb Sb In In Sb Sb In In Sb Sb In In Sb Sb In In Sb Sb In In Sb Sb In In Sb Sb In In Sb Sb In In Sb Sb In In Sb Sb In In Sb Sb In In Sb Sb In In Sb", "substrate_atoms": 144, "positions_from_the_learned_potential_A": [[-1.72, 6.35, 7.12], [-1.72, 2.95, 7.12], [-1.56, 0.0, 7.28], [-2.1, 4.65, 7.96], [-2.28, 1.57, 8.27], [-2.28, 7.73, 8.27], [-3.38, 9.3, 8.98], [-3.43, 3.0, 9.06], [-3.43, 6.3, 9.06], [-1.0, 7.72, 9.73], [-1.0, 1.58, 9.73], [-0.96, 4.65, 9.69], [-4.64, 0.0, 10.62], [-4.68, 6.2, 10.57], [-4.68, 3.1, 10.57], [-3.78, 4.65, 11.44], [-3.72, 1.61, 11.49], [-3.72, 7.69, 11.49], [-1.4, 6.25, 12.0], [-1.4, 3.05, 12.0], [-1.44, 0.0, 12.04], [-2.33, 4.65, 12.92], [-2.33, 1.56, 12.92], [-2.33, 7.74, 12.92], [-3.22, 0.0, 13.8], [-3.26, 3.04, 13.85], [-3.26, 6.26, 13.85], [-0.93, 7.69, 14.32], [-0.93, 1.61, 14.32], [-0.88, 4.65, 14.37], [-4.67, 0.0, 15.25], [-4.67, 6.21, 15.25], [-4.67, 3.09, 15.25], [-3.78, 4.65, 16.14], [-3.74, 1.61, 16.18], [-3.74, 7.69, 16.18], [-1.4, 6.26, 16.66], [-1.4, 3.04, 16.66], [-1.45, 0.0, 16.7], [-2.33, 4.65, 17.59], [-2.33, 1.56, 17.59], [-2.33, 7.74, 17.59], [-3.22, 0.0, 18.47], [-3.26, 3.04, 18.52], [-3.26, 6.26, 18.52], [-0.93, 7.69, 18.99], [-0.93, 1.61, 18.99], [-0.88, 4.65, 19.03], [-4.67, 0.0, 19.92], [-4.67, 6.21, 19.92], [-4.67, 3.09, 19.92], [-3.81, 4.65, 20.85], [-3.77, 1.6, 20.87], [-3.74, 7.67, 20.9], [-1.4, 6.21, 21.37], [-1.38, 3.05, 21.4], [-1.42, 0.02, 21.38], [-2.38, 4.64, 22.3], [-2.36, 1.56, 22.24], [-2.28, 7.72, 22.25], [-3.18, 9.26, 23.12], [-3.3, 3.0, 23.24], [-3.2, 6.28, 23.32], [-0.88, 7.76, 23.68], [-1.03, 1.63, 23.76], [-0.96, 4.69, 23.86], [-4.72, 9.25, 24.29], [-4.57, 6.18, 24.76], [-4.72, 2.93, 24.65], [-3.66, 4.19, 25.75], [-4.05, 1.27, 25.51], [-2.44, 8.45, 26.03], [-6.39, 6.35, 7.12], [-6.39, 2.95, 7.12], [-6.22, 0.0, 7.28], [-6.76, 4.65, 7.96], [-6.95, 1.57, 8.27], [-6.95, 7.73, 8.27], [-8.05, 9.3, 8.98], [-8.09, 3.0, 9.06], [-8.09, 6.3, 9.06], [-5.67, 7.72, 9.73], [-5.67, 1.58, 9.73], [-5.62, 4.65, 9.69], [-9.3, 0.0, 10.62], [-0.02, 6.2, 10.57], [-0.02, 3.1, 10.57], [-8.45, 4.65, 11.44], [-8.39, 1.61, 11.49], [-8.39, 7.69, 11.49], [-6.06, 6.25, 12.0], [-6.06, 3.05, 12.0], [-6.11, 0.0, 12.04], [-7.0, 4.65, 12.92], [-7.0, 1.56, 12.92], [-7.0, 7.74, 12.92], [-7.89, 0.0, 13.8], [-7.93, 3.04, 13.85], [-7.93, 6.26, 13.85], [-5.6, 7.69, 14.32], [-5.6, 1.61, 14.32], [-5.55, 4.65, 14.37], [0.0, 0.0, 15.25], [0.0, 6.21, 15.25], [0.0, 3.09, 15.25], [-8.45, 4.65, 16.14], [-8.41, 1.61, 16.18], [-8.41, 7.69, 16.18], [-6.07, 6.26, 16.66], [-6.07, 3.04, 16.66], [-6.12, 0.0, 16.7], [-7.0, 4.65, 17.59], [-7.0, 1.56, 17.59], [-7.0, 7.74, 17.59], [-7.89, 0.0, 18.47], [-7.93, 3.04, 18.52], [-7.93, 6.26, 18.52], [-5.6, 7.69, 18.99], [-5.6, 1.61, 18.99], [-5.55, 4.65, 19.03], [0.0, 0.0, 19.92], [0.0, 6.21, 19.92], [0.0, 3.09, 19.92], [-8.46, 4.65, 20.85], [-8.44, 1.59, 20.86], [-8.45, 7.67, 20.92], [-6.07, 6.25, 21.4], [-6.1, 3.07, 21.3], [-6.14, 9.21, 21.34], [-6.95, 4.67, 22.27], [-6.98, 1.52, 22.12], [-7.05, 7.7, 22.32], [-7.88, 0.05, 23.14], [-7.82, 3.02, 23.19], [-7.95, 6.23, 23.35], [-5.66, 7.67, 23.79], [-5.58, 1.53, 23.47], [-5.51, 4.64, 23.88], [-9.32, 0.04, 24.51], [-9.32, 6.35, 24.85], [-9.27, 3.16, 24.43], [-8.43, 4.56, 25.66], [-8.76, 1.7, 25.66], [-8.27, 7.93, 25.61], [-5.2, 3.92, 48.88], [-6.96, 4.02, 46.78], [-3.45, 4.02, 46.77], [-2.86, 1.69, 45.27], [-2.87, 6.34, 45.27], [-0.53, 6.3, 43.64], [-5.2, 6.35, 43.63], [-5.19, 4.0, 42.02], [-0.53, 4.0, 42.02], [-7.53, 4.0, 40.41], [-2.86, 4.0, 40.41], [-2.86, 1.68, 38.79], [-2.86, 6.32, 38.79], [-5.19, 1.68, 37.18], [-5.19, 6.32, 37.18], [-5.19, 4.0, 35.56], [-0.53, 4.0, 35.56], [-7.53, 4.0, 33.95], [-2.86, 4.0, 33.95], [-2.86, 1.68, 32.33], [-2.86, 6.32, 32.33], [-5.23, 1.6, 30.65], [-0.54, 1.67, 30.73], [-5.31, 4.15, 29.28], [-0.7, 4.1, 29.23], [-7.72, 4.08, 27.74], [-3.06, 3.59, 27.71], [-1.92, 6.88, 27.08], [-0.53, 8.57, 48.88], [-2.29, 8.67, 46.78], [-8.12, 8.67, 46.77], [-7.53, 6.34, 45.27], [-7.53, 1.69, 45.27], [-5.2, 1.65, 43.64], [-0.53, 1.7, 43.63], [-0.53, 8.65, 42.02], [-5.19, 8.65, 42.02], [-2.86, 8.65, 40.41], [-7.53, 8.65, 40.41], [-7.53, 6.32, 38.79], [-7.53, 1.68, 38.79], [-0.53, 6.32, 37.18], [-0.53, 1.68, 37.18], [-0.53, 8.65, 35.56], [-5.19, 8.65, 35.56], [-2.86, 8.65, 33.95], [-7.53, 8.65, 33.95], [-7.53, 6.32, 32.33], [-7.53, 1.68, 32.33], [-0.52, 6.44, 30.8], [-5.16, 6.5, 30.77], [-0.39, 8.56, 28.96], [-4.88, 8.6, 28.92], [-2.84, 0.82, 27.2], [-7.34, 8.49, 27.42], [-6.85, 1.84, 26.46]], "relaxed_positions_A": [[-1.72, 6.35, 7.12], [-1.72, 2.95, 7.12], [-1.56, 0.0, 7.28], [-2.1, 4.65, 7.96], [-2.28, 1.57, 8.27], [-2.28, 7.73, 8.27], [-3.38, 9.3, 8.98], [-3.43, 3.0, 9.06], [-3.43, 6.3, 9.06], [-1.0, 7.72, 9.73], [-1.0, 1.58, 9.73], [-0.96, 4.65, 9.69], [-4.64, 0.0, 10.62], [-4.68, 6.2, 10.57], [-4.68, 3.1, 10.57], [-3.78, 4.65, 11.44], [-3.72, 1.61, 11.49], [-3.72, 7.69, 11.49], [-1.4, 6.25, 12.0], [-1.4, 3.05, 12.0], [-1.44, 0.0, 12.04], [-2.33, 4.65, 12.92], [-2.33, 1.56, 12.92], [-2.33, 7.74, 12.92], [-3.22, 0.0, 13.8], [-3.26, 3.04, 13.85], [-3.26, 6.26, 13.85], [-0.93, 7.69, 14.32], [-0.93, 1.61, 14.32], [-0.88, 4.65, 14.37], [-4.67, 0.0, 15.25], [-4.67, 6.21, 15.25], [-4.67, 3.09, 15.25], [-3.78, 4.65, 16.14], [-3.74, 1.61, 16.18], [-3.74, 7.69, 16.18], [-1.4, 6.26, 16.66], [-1.4, 3.04, 16.66], [-1.45, 0.0, 16.7], [-2.33, 4.65, 17.59], [-2.33, 1.56, 17.59], [-2.33, 7.74, 17.59], [-3.22, 0.0, 18.47], [-3.26, 3.04, 18.52], [-3.26, 6.26, 18.52], [-0.93, 7.69, 18.99], [-0.93, 1.61, 18.99], [-0.88, 4.65, 19.03], [-4.67, 0.0, 19.92], [-4.67, 6.21, 19.92], [-4.67, 3.09, 19.92], [-3.78, 4.64, 20.82], [-3.74, 1.61, 20.85], [-3.73, 7.66, 20.88], [-1.41, 6.23, 21.31], [-1.39, 3.05, 21.35], [-1.44, -0.01, 21.33], [-2.29, 4.64, 22.33], [-2.33, 1.54, 22.23], [-2.27, 7.71, 22.24], [-3.21, 9.24, 23.06], [-3.26, 2.99, 23.23], [-3.21, 6.28, 23.28], [-0.87, 7.72, 23.65], [-1.0, 1.52, 23.67], [-0.76, 4.82, 23.72], [-4.71, 9.27, 24.26], [-4.6, 6.18, 24.69], [-4.7, 2.94, 24.63], [-3.63, 4.21, 25.72], [-3.95, 1.29, 25.42], [-2.35, 8.49, 25.95], [-6.39, 6.35, 7.12], [-6.39, 2.95, 7.12], [-6.22, 0.0, 7.28], [-6.76, 4.65, 7.96], [-6.95, 1.57, 8.27], [-6.95, 7.73, 8.27], [-8.05, 9.3, 8.98], [-8.09, 3.0, 9.06], [-8.09, 6.3, 9.06], [-5.67, 7.72, 9.73], [-5.67, 1.58, 9.73], [-5.62, 4.65, 9.69], [-9.3, 0.0, 10.62], [-0.02, 6.2, 10.57], [-0.02, 3.1, 10.57], [-8.45, 4.65, 11.44], [-8.39, 1.61, 11.49], [-8.39, 7.69, 11.49], [-6.06, 6.25, 12.0], [-6.06, 3.05, 12.0], [-6.11, 0.0, 12.04], [-7.0, 4.65, 12.92], [-7.0, 1.56, 12.92], [-7.0, 7.74, 12.92], [-7.89, 0.0, 13.8], [-7.93, 3.04, 13.85], [-7.93, 6.26, 13.85], [-5.6, 7.69, 14.32], [-5.6, 1.61, 14.32], [-5.55, 4.65, 14.37], [0.0, 0.0, 15.25], [0.0, 6.21, 15.25], [0.0, 3.09, 15.25], [-8.45, 4.65, 16.14], [-8.41, 1.61, 16.18], [-8.41, 7.69, 16.18], [-6.07, 6.26, 16.66], [-6.07, 3.04, 16.66], [-6.12, 0.0, 16.7], [-7.0, 4.65, 17.59], [-7.0, 1.56, 17.59], [-7.0, 7.74, 17.59], [-7.89, 0.0, 18.47], [-7.93, 3.04, 18.52], [-7.93, 6.26, 18.52], [-5.6, 7.69, 18.99], [-5.6, 1.61, 18.99], [-5.55, 4.65, 19.03], [0.0, 0.0, 19.92], [0.0, 6.21, 19.92], [0.0, 3.09, 19.92], [-8.45, 4.65, 20.81], [-8.44, 1.6, 20.82], [-8.41, 7.67, 20.85], [-6.05, 6.24, 21.36], [-6.11, 3.08, 21.31], [-6.13, 9.3, 21.33], [-7.06, 4.65, 22.36], [-7.06, 1.59, 22.2], [-6.98, 7.74, 22.23], [-7.88, 0.01, 23.06], [-7.98, 3.02, 23.26], [-7.86, 6.31, 23.25], [-5.62, 7.7, 23.73], [-5.62, 1.56, 23.5], [-5.48, 4.63, 23.83], [-9.29, -0.03, 24.45], [-9.2, 6.31, 24.76], [-9.52, 3.08, 24.68], [-8.08, 4.93, 25.67], [-8.46, 1.44, 25.48], [-8.22, 7.88, 25.57], [-5.17, 3.87, 48.84], [-6.93, 3.96, 46.74], [-3.43, 3.96, 46.73], [-2.83, 1.63, 45.23], [-2.84, 6.29, 45.23], [-0.5, 6.25, 43.6], [-5.17, 6.29, 43.59], [-5.17, 3.94, 41.98], [-0.5, 3.94, 41.98], [-7.5, 3.94, 40.37], [-2.84, 3.94, 40.37], [-2.84, 1.62, 38.75], [-2.84, 6.27, 38.75], [-5.17, 1.62, 37.14], [-5.17, 6.27, 37.14], [-5.17, 3.94, 35.52], [-0.5, 3.94, 35.52], [-7.5, 3.94, 33.91], [-2.84, 3.94, 33.91], [-2.84, 1.62, 32.29], [-2.84, 6.27, 32.29], [-5.22, 1.55, 30.56], [-0.5, 1.61, 30.64], [-5.23, 4.11, 29.18], [-0.57, 4.04, 29.16], [-7.62, 4.23, 27.58], [-2.92, 3.62, 27.62], [-1.85, 6.88, 26.91], [-0.51, 8.52, 48.84], [-2.26, 8.61, 46.74], [-8.1, 8.61, 46.73], [-7.5, 6.28, 45.23], [-7.51, 1.64, 45.23], [-5.17, 1.6, 43.6], [-0.5, 1.64, 43.59], [-0.5, 8.59, 41.98], [-5.17, 8.59, 41.98], [-2.84, 8.59, 40.37], [-7.5, 8.59, 40.37], [-7.5, 6.27, 38.75], [-7.5, 1.62, 38.75], [-0.5, 6.27, 37.14], [-0.5, 1.62, 37.14], [-0.5, 8.59, 35.52], [-5.17, 8.59, 35.52], [-2.84, 8.59, 33.91], [-7.5, 8.59, 33.91], [-7.5, 6.27, 32.29], [-7.5, 1.62, 32.29], [-0.5, 6.36, 30.76], [-5.14, 6.44, 30.71], [-0.36, 8.48, 28.93], [-4.85, 8.53, 28.85], [-2.77, 0.85, 27.11], [-7.31, 8.45, 27.36], [-6.8, 1.85, 26.46]], "largest_force_eV_per_A": 0.034}, "notes_on_the_results": {"warnings": ["InSb's bare levels, and so the dipole, are those of its partly filled plane, and may be far from a real surface's. So may the line-up, where the crystals hardly bond.", "r²SCAN inverts InSb's bands, at least with spin–orbit coupling, so its shifts are those of its p and s levels at Γ, which were told apart once beforehand. Its edges are less sure for that.", "The joined cell has rearranged, moving an atom of O in ZnSb₂O₆ by 1.7 Å and an atom of Sb in InSb by 1.6 Å, and another search could end elsewhere.", "The crystals have begun to react or mix, and the values include that. These atoms have lost at least half of their shortest bonds to their own crystal, and are bonded to the other: 1 O of ZnSb₂O₆ (from Zn to Sb).", "Alone, the slab of InSb has rearranged, moving an atom of In by 2.9 Å. Its bare levels are that slab's, and the work is measured against it."]}, "run_times": ["structure search with the learned potential PET-MAD and D3 (200 atoms): 734 s on 16 vCPUs (AMD EPYC).", "r²SCAN+rVV10 potentials and edges of a bulk crystal in our DFT code, 2 runs (2 to 18 atoms): 5 to 7 s each on 16 vCPUs (AMD EPYC).", "HSE06 band edges of a bulk crystal in our DFT code, 2 runs (2 to 18 atoms): 6 to 8 s each on 16 vCPUs (AMD EPYC).", "r²SCAN+rVV10 relaxation of a slab in our DFT code, 5 runs (56 to 200 atoms): 83 to 1,153 s each on 16 vCPUs (Intel Xeon).", "r²SCAN+rVV10 single point of a slab in our DFT code, 5 runs (56 to 200 atoms): 24 to 336 s each on 16 vCPUs (Intel Xeon)."]}